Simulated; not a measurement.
{"property": "local vibrational modes of a defect", "host": "bixbyite Y₂O₃", "formula": "Y2O3", "defect": "Al on a site of Y paired with Hf on a site of Y", "symbol": "Al_Y–Hf_Y", "charge": "+1", "space_group_of_the_host": "Ia-3", "series": ["Local modes of Al on a site of Y paired with another defect, in bixbyite Y₂O₃", "Local modes of Al_Y–Hf_Y in bixbyite Y₂O₃, by charge", "Local modes of Al_Y–Hf_Y(+1) across hosts"], "method": "Every value is calculated by DFT, and not measured, in the plane-wave PAW program VASP 6.6.1, and is in the meta-GGA r²SCAN unless it's under another method's name. The cell has 80 sites, on the lattice of r²SCAN in our DFT code, with one mean-value k-point, a cutoff of 500 eV and the PAW files Al, Hf_sv_GW, O_GW_new and Y_sv. Its charge has a uniform background, and its forces no correction for that. Each run began with a rough one in PBEsol, from neutral atoms, whose mismatch in charge can set off a BRMIX warning there. The form and spin that it starts from were the lowest at this charge in HSE06, in a search of many sites, shapes and spins in our DFT code, on an earlier build, in which this charge is stable for some Fermi levels. That leaves out states whose carrier spreads into the host's bands. Such a search misses a lower form in about 4% of cases. r²SCAN relaxed that start, and moved the light atom (Al#1) by ±0.02 Å along three axes. The other force constants began as the perfect supercell's in r²SCAN, with guessed springs for new bonds. Those that a local mode needs were then calculated, by further moves along it, until at least 95% of it lay along calculated moves. That analysis is by our own code. To compare methods, the screened hybrid HSE06 and the GGAs PBEsol and RPBE were each set to relax the defect in that cell, and to move it there along the highest of those modes, up to three (only the highest of a degenerate set), allowing for a small change in their shape. All keep that one lattice. Each method's own would change its values. There is no dispersion term, spin–orbit coupling, temperature or zero-point expansion of the lattice.", "lab_check": "For modes of heavier atoms, r²SCAN passed a check against 45 measured lines in semiconductors, with none in an oxide. It found no mode for one. Its harmonic values of the rest were 2.0% off on average and 9% at worst, and its changes between defects in one host were 8% off, with the right sign in 269 of the 270 that were over 3%. HSE06 was about 2% off, and PBEsol and RPBE 3 to 4% too low. Over both H and heavier atoms, 45 isotope shifts were 4.6% off. Most of the measured lines were read in abstracts, reviews and tables, and no mode in a gap of the host's bands was among them.", "known_error": "In 95 defects in oxides, nitrides and other crystals with wide gaps, a cell of about twice this size changed local modes by 0.5% on average and 2.6% at most, but for one that relaxed otherwise. A 2×2×2 k-mesh changed those of about 120 defects by 0.2% on average and 3% at most. Harder PAW files at 950 eV changed 115 defects' modes by 0.5% on average and 7% at most. Moving every atom changed three defects' by at most 0.2%. A mode near a band's edge can count as local in one cell and not in another, and one can be missed if it's weakly localised, above all in a gap, or if it lies mostly on a displaced neighbour. Under 1,000 cm⁻¹ HSE06's values, which come from its forces, are now and then rough. ", "definitions": "A local mode here lies outside the perfect crystal's phonon bands (over 1% above their top, or in a gap and 2.5% clear of them), and has at least 30% of its kinetic energy on the light atoms and their neighbours. The defect's other atoms may have modes of their own, which are given apart, and only where they were calculated and lie over 2% above the bands. The point group is that of the atoms within about 3 Å of the defect, to 0.05 Å. Modes that it makes degenerate are given as one, at their mean, since the cell's shape and its k-points can split them, and can lower the point group too. Wavenumbers are harmonic unless they're called anharmonic, and are for each element's commonest isotope. Whether a mode shows in infrared absorption or Raman scattering isn't calculated. A light atom's force constants and own wavenumbers are with every other atom held, along its three principal axes, and aren't lines of a spectrum. Its quartiles are those of the wavenumbers among which its kinetic energy along that axis is shared once all atoms move. Inside the host's bands these are rough, since they rest mostly on the perfect crystal's force constants, and are no sharp lines. A small v is a vacancy.", "notes": ["In the search r²SCAN preferred a somewhat different structure, so in r²SCAN this one may be metastable."], "structure_in_r²SCAN": {"shape": "One Al lies 0.51 Å from a 6-fold site of Y, with 4 O at 1.81 to 1.91 Å. One Hf lies on a 6-fold site of Y, with 6 O at 2.01 to 2.20 Å. Those two atoms are 4.04 Å apart.", "point_group": "C1", "atoms_Å": {"Al#1": "0.000 0.000 0.000", "O#2": "1.344 0.963 -0.743", "O#3": "-0.854 -1.262 -0.996", "O#4": "1.018 -0.813 1.323", "O#5": "-1.262 1.315 -0.558", "Hf#6": "-2.592 0.076 3.099"}, "largest_force_left_eV/Å": 0.01}, "electrons_in_r²SCAN": {"net_spin_μB": 0, "least_gap_within_one_spin_at_the_k_point_eV": 4.77, "energies_of_other_net_spins_above_it_unrelaxed_eV": {"2 μB": 4.82}}, "top_of_the_host's_phonon_bands_in_r²SCAN": "619 cm⁻¹, from the force constants of a perfect cell of 160 sites. Those lack the long-range field of the longest longitudinal optical waves, which may lie higher, or in a gap. Without that field a gap among the optical bands can also close, and a mode in it then isn't listed.", "local_modes": [{"r²SCAN_wavenumber_cm⁻¹": 678, "degeneracy": 1, "lies": "10% above the host's phonon bands", "motion": "It mainly stretches O#2–Al#1.", "shares_of_its_kinetic_energy": {"O#2": 0.47, "Al#1": 0.26, "O#3": 0.06}, "moves_for_a_longest_of_1": {"Al#1": "-0.43 -0.38 0.02", "O#2": "0.79 0.44 -0.43", "O#3": "0.15 0.29 0.14", "O#4": "0.11 -0.05 0.14", "O#5": "-0.09 0.11 -0.01"}, "changes_of_bonds_with_those_moves": {"Al#1–O#2": 1.52, "Al#1–O#3": -0.8, "Al#1–O#4": 0.23, "Al#1–O#5": 0.12}, "direction_of_Al#1's_move": "4° from a ⟨110⟩ direction", "isotopes_in_r²SCAN": [{"change": "¹⁸O in place of ¹⁶O at O#2", "no_value": "It then mixes with other modes, or no longer counts as local."}], "by_method_cm⁻¹": {"r²SCAN": 678, "HSE06": 674, "PBEsol": 646, "RPBE": 654}, "methods'_range_as_%_of_their_mean": 4.8}, {"r²SCAN_wavenumber_cm⁻¹": 656, "degeneracy": 1, "lies": "6% above the host's phonon bands", "motion": "It's mostly a motion of other atoms, with under a tenth of its kinetic energy on Al#1.", "shares_of_its_kinetic_energy": {"O#3": 0.49, "O#2": 0.16, "Al#1": 0.1, "O#5": 0.1}, "moves_for_a_longest_of_1": {"Al#1": "0.10 0.17 0.27", "O#2": "0.46 0.18 -0.29", "O#3": "-0.24 -0.84 -0.48", "O#4": "0.04 -0.12 0.10", "O#5": "-0.31 0.31 -0.02"}, "changes_of_bonds_with_those_moves": {"Al#1–O#2": 0.49, "Al#1–O#3": 1.28, "Al#1–O#5": 0.46}, "isotopes_in_r²SCAN": [{"change": "¹⁸O in place of ¹⁶O at O#3", "wavenumber_cm⁻¹": 639, "shift_cm⁻¹": -17.4}], "by_method_cm⁻¹": {"r²SCAN": 656, "HSE06": 654, "PBEsol": 626, "RPBE": 637}, "methods'_range_as_%_of_their_mean": 4.7}], "modes_above_the_bands_on_the_defect's_other_atoms": [{"r²SCAN_wavenumber_cm⁻¹": 699, "atom_with_the_largest_share": "O (44%), 3.2 Å from the nearest light atom, with Hf at 2.01 Å, Y at 2.21 Å and Y at 2.29 Å"}], "light_atoms_in_r²SCAN": [{"atom": "Al#1", "neighbours_Å": {"O#2": 1.812, "O#3": 1.821, "O#4": 1.857, "O#5": 1.906}, "principal_axes": [{"axis": "0.75 0.61 0.24", "force_constant_eV/Å²": 23.1, "own_wavenumber_cm⁻¹": 483, "quartiles_cm⁻¹": [250, 460, 660]}, {"axis": "-0.29 0.64 -0.71", "force_constant_eV/Å²": 19.9, "own_wavenumber_cm⁻¹": 448, "quartiles_cm⁻¹": [280, 450, 540]}, {"axis": "0.59 -0.46 -0.66", "force_constant_eV/Å²": 13.2, "own_wavenumber_cm⁻¹": 365, "quartiles_cm⁻¹": [220, 280, 450]}]}], "bonds_by_method_Å": {"mean from Al#1 to O#2, O#3 and O#4": {"r²SCAN": 1.83, "HSE06": 1.831, "PBEsol": 1.846, "RPBE": 1.844}}, "host_crystal": {"primitive_cell_Å": ["5.3045 5.3045 5.3045", "5.3045 -5.3045 -5.3045", "-5.3045 5.3045 -5.3045"], "supercell_matrices": {"80 sites": [[1, 0, 1], [0, 1, 1], [-1, -1, 0]]}}, "run_times": ["r²SCAN relaxation, force constants and local modes, in VASP, in the small cell (80 atoms): 4,030 s on 16 vCPUs (AMD EPYC).", "HSE06 relaxation and displacements, in VASP, in the small cell (80 atoms): 3,731 s on 32 vCPUs (AMD EPYC).", "PBEsol relaxation and displacements, in VASP, in the small cell (80 atoms): 713 s on 16 vCPUs (Intel Xeon).", "RPBE relaxation and displacements, in VASP, in the small cell (80 atoms): 1,094 s on 16 vCPUs (AMD EPYC).", "r²SCAN single point at another spin, in VASP, in the small cell (80 atoms): 435 s on 16 vCPUs (AMD EPYC)."]}